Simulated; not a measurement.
{"property": "segregation of a dopant, solute or vacancy to a planar fault", "host": "SiC", "host_structure": "4H", "fault": "stacking fault (4,1) on (0 0 0 1)", "guest": "C on a site of Si, neutral", "series": ["Guests on sites of Si at the stacking fault (4,1) on (0 0 0 1) in 4H-SiC"], "definition": "A segregation energy is that of the cell with the guest at a site, less that with it at the reference, 9.8 Å from the fault's middle. A negative one means that the fault binds the guest. The fault's numbers are Zhdanov's, counted towards the Si face. The record is for this charge alone, which needn't be the stable one. The perfect crystal has two unlike sites, and the reference is the lower, which is cubic. Far from the fault the hexagonal one lies 0.044 eV higher in r²SCAN, and that much of such a site's energy isn't the fault's doing.", "method": "r²SCAN in VASP 6.6.1, with plane waves and PAW, in a fixed periodic cell of 216 sites, in which the faults lie 23 Å apart and the guest 10.7 Å from its images. The learned potential PET-MAD, which knows no charge, relaxed 24 starts, with the guest or its neighbours pushed off each site. r²SCAN relaxed every atom, from each ideal site, shaken and without symmetry. It took the PAW files Si and C, and our own optimiser moved the atoms. Any Bader charges are critic2's, on VASP's grid, and any moments are within the PAW spheres. The plane waves had a cutoff of 500 eV, with Gaussian smearing of 0.01 eV, and energies are taken to zero width. The k-mesh was 2×2×1, shifted off Γ. Each final structure was run with and without spin, unless it had closed shells and a gap of over 0.4 eV, and the lower state kept. HSE06 and PBEsol repeated the main sites as single points on r²SCAN's structures, at 500 and 500 eV. The structures were scaled by 1.001 for PBEsol, which brings the pure host to that functional's own volume. HSE06 began from r²SCAN's spin, at the one k-point (¼, ¼, ¼) and with a coarser grid for the orbitals, and its energies add r²SCAN's change from those to its own mesh and grid. There is no spin–orbit coupling, and no vibration or temperature. Neighbours are listed out to 2.30 Å, or to 1.22 times the nearest one's distance if that is more. The clean fault's and the perfect crystal's values are from smaller cells, with their own meshes and cutoffs.", "known_errors": "No segregation energy has been checked against a measurement. Wider or longer cells moved ten guests' energies by 0.003 eV (3%) on average, and at most by 0.019. A search with about three times the starts, and harder shakes, changed one of 32 cases drawn at random by over 0.01 eV: an interstitial H, by 0.08. None of those guests had a lone pair. Any checks and tests that are quoted were made in another program, our DFT code, on like cells. On 33 cases in semiconductors, the two programs' segregation energies differed on average by 0.005 eV (2%) in r²SCAN and 0.004 (2%) in HSE06, and at most by 0.04 of 1.5 eV.", "segregation_energy_on_the_site_nearest_the_fault's_middle_eV": {"r2SCAN": 0.015, "HSE06": 0.018, "PBEsol": 0.022}, "agreement": "The methods agree on the sign. They span 0.007, or 38% of their mean size.", "lowest_site_near_the_fault": {"height_ang": -4.72, "segregation_energy_eV": {"r2SCAN": -0.011, "HSE06": -0.012, "PBEsol": -0.012}}, "sites": [{"height_ang": 0.31, "segregation_energy_eV": {"r2SCAN": 0.015, "HSE06": 0.018, "PBEsol": 0.022}, "r2SCAN": {"without_the_guest": {"stacking": "cubic", "neighbours_ang": "3 C at 1.883, 1 C at 1.888"}, "neighbours_ang": "4 C at 1.681", "move_off_the_site_ang": 0.0, "bader_charge_e": 0.1, "gap_on_a_mesh_that_misses_the_band_edges_eV": 2.55}}, {"height_ang": -2.21, "segregation_energy_eV": {"r2SCAN": 0.011, "HSE06": 0.013, "PBEsol": 0.018}, "r2SCAN": {"without_the_guest": {"stacking": "cubic", "neighbours_ang": "3 C at 1.883, 1 C at 1.888"}, "neighbours_ang": "4 C at 1.681", "move_off_the_site_ang": 0.0, "bader_charge_e": 0.1, "gap_on_a_mesh_that_misses_the_band_edges_eV": 2.54}}, {"height_ang": 2.82, "segregation_energy_eV": {"r2SCAN": 0.049}, "r2SCAN": {"without_the_guest": {"stacking": "hexagonal", "neighbours_ang": "3 C at 1.885, 1 C at 1.893"}, "neighbours_ang": "3 C at 1.679, 1 C at 1.700", "move_off_the_site_ang": 0.01, "bader_charge_e": 0.1, "gap_on_a_mesh_that_misses_the_band_edges_eV": 2.53}}, {"height_ang": -4.72, "segregation_energy_eV": {"r2SCAN": -0.011, "HSE06": -0.012, "PBEsol": -0.012}, "r2SCAN": {"without_the_guest": {"stacking": "cubic", "neighbours_ang": "3 C at 1.882, 1 C at 1.888"}, "neighbours_ang": "4 C at 1.677", "move_off_the_site_ang": 0.01, "bader_charge_e": 0.1, "gap_on_a_mesh_that_misses_the_band_edges_eV": 2.52}}, {"height_ang": -9.76, "role": "the reference", "stands_at_eV": 0.0, "r2SCAN": {"without_the_guest": {"stacking": "cubic", "neighbours_ang": "3 C at 1.882, 1 C at 1.887"}, "neighbours_ang": "4 C at 1.677", "move_off_the_site_ang": 0.01, "bader_charge_e": 0.1, "gap_on_a_mesh_that_misses_the_band_edges_eV": 2.5}}, {"height_ang": 10.38, "segregation_energy_eV": {"r2SCAN": 0.044}, "r2SCAN": {"without_the_guest": {"stacking": "hexagonal", "neighbours_ang": "3 C at 1.885, 1 C at 1.893"}, "neighbours_ang": "3 C at 1.679, 1 C at 1.700", "move_off_the_site_ang": 0.01, "bader_charge_e": 0.1, "gap_on_a_mesh_that_misses_the_band_edges_eV": 2.51}}], "relaxation_volume_at_the_reference_from_the_cell's_pressure_r2SCAN_ang3": -9.6, "clean_fault_r2SCAN": {"energy_mJ_per_m2": 15.2, "expansion_along_the_normal_ang": -0.001, "volume_for_each_site_ang3": 10.31}, "perfect_crystal_r2SCAN": {"space_group": "P6_3mc (186)", "unstrained_cell_to_which_the_indices_refer": {"a_ang": 3.076, "b_ang": 3.076, "c_ang": 10.071, "alpha": 90.0, "beta": 90.0, "gamma": 120.0}, "bulk_modulus_at_fixed_shape_and_sites_GPa": 228, "unstrained_gap_on_its_own_denser_mesh_eV": 2.61}, "structures_r2SCAN": {"about": "The atoms are those nearest the guest, in Å from it, with z along the fault's normal.", "cell_ang": [[9.228, -5.328, 0.0], [0.0, 10.655, 0.0], [0.0, 0.0, 22.658]], "at_a_height_of_0.31_ang": ["C 0.000 0.000 0.000", "C -1.372 -0.792 -0.559", "C 0.000 1.585 -0.558", "C 1.373 -0.793 -0.559", "C 0.000 0.000 1.682", "Si -1.503 -0.867 -2.479", "Si 0.000 1.735 -2.479", "Si 1.503 -0.868 -2.479", "Si 1.522 0.879 2.464", "Si 0.000 -1.758 2.464", "Si -1.522 0.879 2.464", "Si 1.526 2.615 0.007", "Si 3.028 0.014 0.007", "Si -1.502 -2.629 0.006", "Si 1.502 -2.630 0.006", "Si -3.028 0.014 0.007", "Si -1.526 2.615 0.007"], "at_the_reference": ["C 0.000 0.000 0.000", "C -1.368 0.790 -0.562", "C 0.000 -1.579 -0.562", "C 1.368 0.789 -0.562", "C 0.000 0.000 1.678", "Si 0.000 1.758 2.460", "Si -1.522 -0.879 2.460", "Si 1.523 -0.879 2.460", "Si 1.501 2.629 0.001", "Si -1.526 -2.614 0.002", "Si 1.526 -2.615 0.002", "Si -3.027 -0.015 0.002", "Si 3.028 -0.015 0.002", "Si -1.501 2.629 0.002", "Si -1.502 0.867 -2.490", "Si 0.001 -1.735 -2.490", "Si 1.503 0.867 -2.490", "C 0.001 0.000 -3.175"]}, "run_times": ["r²SCAN relaxation of the perfect crystal, in VASP (8 atoms): 614 s on 16 vCPUs (AMD EPYC).", "r²SCAN relaxation of a fault, with single points of it and of the perfect crystal, in VASP (18 atoms): 239 s on 32 vCPUs (AMD EPYC).", "a search of a guest's sites and forms on the learned potential PET-MAD (216 atoms): 140 s on 16 vCPUs (AMD EPYC).", "r²SCAN runs of the wide cell without a guest, in VASP, 2 runs (216 atoms): 583 to 3,154 s each on 32 vCPUs (AMD EPYC).", "r²SCAN relaxation and single point of a guest at one site, in VASP, 6 runs (216 atoms): 1,856 to 3,406 s each on 32 vCPUs (AMD EPYC).", "HSE06 single points on r²SCAN's structures, in VASP, 4 runs (216 atoms): 1,044 to 1,537 s each on 32 vCPUs (AMD EPYC).", "PBEsol search for the perfect crystal's volume, in VASP (8 atoms): 41 s on 16 vCPUs (AMD EPYC).", "PBEsol single points on r²SCAN's structures, in VASP, 4 runs (216 atoms): 140 to 237 s each on 32 vCPUs (AMD EPYC, Intel Xeon)."]}